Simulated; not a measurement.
{"title": "Ordered monolayers of R–PO(OH)₂ (R = 11-aminoundecyl) on bare Cu(100)", "method": "Plane-wave PAW DFT in VASP 6.6.1, at 0 K with no vibrations. rev-vdW-DF2 relaxed the structures, and r²SCAN+rVV10, optB88-vdW and BEEF-vdW are single points on those. The three vdW-DFs use VASP's recommended PAW datasets at 500 eV, and r²SCAN+rVV10 harder ones at 600 eV. The single points have real-space projectors, a dipole correction and on a metal a finer mesh of k-points than the relaxations. Smearing is Gaussian, of 0.15 eV on a metal and otherwise 0.03, and energies are extrapolated to none. At each density, rigid molecules with extended chains were packed from random starts, the learned potential PET-MAD-S with D3 relaxed and varied the best of those, and DFT relaxed the lowest few. The free molecule is the lowest of up to four conformers, with its chain extended. A second search on the potential began from the lowest arrangements of the heads and their protons that it had found with ethyl tails.", "known_errors": "This kind of calculation missed our marks against measured monolayers, each of which was compared at its measured density, or else at the one with the lowest energy per molecule. For 33 layers the change of work function was off by 0.5 to 0.6 eV (69 to 87%, by the functional), mostly too negative, which is about as poor as guessing one value. Only 8 of those were measured from a clean face, and there rev-vdW-DF2 was off by 0.4 eV (56%). The tilts of 22 were off by 23° (109%), mostly too large. The thicknesses of 13 were off by 18%, and the densities of 18 by 19%, both mostly too small. The energies are unchecked. A second, harder search of 55 random layers found a packing over 0.1 eV lower for 3 of them, by up to 0.3 eV (16%). It moved their changes of work function, which depend strongly on the packing, by about 0.14 eV (12%) on average, and by up to 1.6 eV. Finer k-points moved 16 layers' energies by at most 0.02 eV (0.3% on average). The layer is a perfect crystal with at most three molecules in its cell, on a flat face. So small a cell can space the heads unevenly, which overstates a layer's crowding. A real layer has disordered chains, domains and pinholes, and may rebuild the face, as thiolates do on Cu, Ag and Au by binding adatoms. The search started from the stated form of the head, with acidic protons free to move, so another form may be lower. No barrier to forming the layer, or to its falling apart, was calculated. The energies leave out the entropy that a gas loses on binding, and any solvent, so they don't by themselves say which density forms. ", "face": {"name": "bare Cu(100)", "made": "The slab was cut from the bulk crystal, with 4 atomic layers. The lowest 2 are held at the bulk's places. It keeps the lattice constants of r²SCAN+rVV10, and was relaxed again in each layer's own cell."}, "molecule": {"formula": "C₁₁H₂₆NO₃P", "smiles": "OP(=O)(O)CCCCCCCCCCCN", "R": "11-aminoundecyl"}, "equation": "R–PO(OH)₂ → RPO₃H* + ½ H₂", "notation": "* marks what is on the face, and a negative energy is downhill from the clean face and the gas. A tilt is from the face's normal, and the thickness runs from the clean face's highest atom to each molecule's highest, both other than H, and is averaged over the cell's molecules. The change of work function is that of the vacuum level over the face, against that under the slab.", "layers": [{"molecules_per_nm²": 5.26, "area_per_molecule_Å²": 19.0, "molecules_in_the_cell": 2, "k_points": "8×6", "energy_of_the_equation_per_molecule_eV": {"rev-vdW-DF2": -2.66, "r²SCAN+rVV10": -3.0, "optB88-vdW": -3.21, "BEEF-vdW": -1.91}, "energy_per_area_in_rev-vdW-DF2_eV_per_nm²": -14.0, "change_of_work_function_eV": {"rev-vdW-DF2": -0.99, "r²SCAN+rVV10": -1.01, "optB88-vdW": -0.92, "BEEF-vdW": -0.79}, "work_function_of_the_clean_slab_eV": {"rev-vdW-DF2": 4.81, "r²SCAN+rVV10": 4.66, "optB88-vdW": 4.83, "BEEF-vdW": 4.73}, "tilt_of_each_tail_degrees": [25, 23], "thickness_Å": 17.0, "gauche_bonds_within_the_cell's_tails": 0, "each_molecule's_bonds_to_the_face_Å": ["O–Cu 1.94", "O–Cu 2.04, O–Cu 2.04, O–Cu 2.07, O–Cu 2.07"], "packings_relaxed_with_the_potential": 234, "DFT's_other_packings_above_it_eV_per_molecule": [0.11, 0.16, 0.18, 0.18], "doubts": ["Some of these results are doubtful; see the notes after them."], "notes_on_the_results": {"doubts": ["A proton has passed between the cell's heads, which hold 0 and 2 acidic H, so the equation gives only their average form."]}}, {"molecules_per_nm²": 4.51, "area_per_molecule_Å²": 22.2, "molecules_in_the_cell": 2, "k_points": "5×7", "energy_of_the_equation_per_molecule_eV": {"rev-vdW-DF2": -2.68, "r²SCAN+rVV10": -3.04, "optB88-vdW": -3.23, "BEEF-vdW": -2.01}, "energy_per_area_in_rev-vdW-DF2_eV_per_nm²": -12.1, "change_of_work_function_eV": {"rev-vdW-DF2": -0.31, "r²SCAN+rVV10": -0.33, "optB88-vdW": -0.28, "BEEF-vdW": -0.13}, "work_function_of_the_clean_slab_eV": {"rev-vdW-DF2": 4.81, "r²SCAN+rVV10": 4.65, "optB88-vdW": 4.85, "BEEF-vdW": 4.73}, "tilt_of_each_tail_degrees": [38, 39], "thickness_Å": 15.0, "gauche_bonds_within_the_cell's_tails": 0, "each_molecule's_bonds_to_the_face_Å": ["O–Cu 2.07, O–Cu 2.07, O–Cu 2.11", "O–Cu 1.96, O–Cu 2.05"], "packings_relaxed_with_the_potential": 240, "DFT's_other_packings_above_it_eV_per_molecule": [0.13, 0.14, 0.16]}, {"molecules_per_nm²": 3.94, "area_per_molecule_Å²": 25.4, "molecules_in_the_cell": 1, "k_points": "8×8", "energy_of_the_equation_per_molecule_eV": {"rev-vdW-DF2": -2.55, "r²SCAN+rVV10": -2.88, "optB88-vdW": -3.09, "BEEF-vdW": -1.93}, "energy_per_area_in_rev-vdW-DF2_eV_per_nm²": -10.0, "change_of_work_function_eV": {"rev-vdW-DF2": -2.37, "r²SCAN+rVV10": -2.42, "optB88-vdW": -2.37, "BEEF-vdW": -2.17}, "work_function_of_the_clean_slab_eV": {"rev-vdW-DF2": 4.84, "r²SCAN+rVV10": 4.69, "optB88-vdW": 4.87, "BEEF-vdW": 4.77}, "tilt_of_each_tail_degrees": [48], "thickness_Å": 13.2, "gauche_bonds_within_the_cell's_tails": 0, "each_molecule's_bonds_to_the_face_Å": ["O–Cu 2.03, O–Cu 2.16, O–Cu 2.16"], "packings_relaxed_with_the_potential": 240, "DFT's_other_packings_above_it_eV_per_molecule": [0.01, 0.05, 0.1]}], "between_the_densities": {"molecules_per_nm²_with_the_lowest_energy_per_molecule": {"rev-vdW-DF2": 4.51, "r²SCAN+rVV10": 4.51, "optB88-vdW": 4.51, "BEEF-vdW": 4.51}, "one_density_is_within_0.05_eV_of_the_lowest_in_every_method": true, "energy_of_each_added_molecule_eV": {"from 3.94 to 4.51 per nm²": {"rev-vdW-DF2": -3.6, "r²SCAN+rVV10": -4.2, "optB88-vdW": -4.2, "BEEF-vdW": -2.6}, "from 4.51 to 5.26 per nm²": {"rev-vdW-DF2": -2.5, "r²SCAN+rVV10": -2.8, "optB88-vdW": -3.1, "BEEF-vdW": -1.3}}, "note": "An added molecule's energy is a small difference between two layers, which magnifies their errors several times."}, "structure_of_one_layer": {"molecules_per_nm²": 4.51, "cell_Å": [[-7.552, 2.518, 0.0], [-2.518, -5.035, 0.0], [0.0, 0.0, 42.0]], "atoms_Å": ["Cu -6.29 -1.26 1.00 held", "Cu -5.04 0.00 2.78 held", "Cu -3.77 1.27 4.62", "Cu -5.04 -2.49 6.47", "Cu -6.29 1.26 1.00 held", "Cu -7.55 -2.52 2.78 held", "Cu -6.30 -1.28 4.66", "Cu -5.03 -0.02 6.38", "Cu -3.78 -1.26 1.00 held", "Cu -2.52 0.00 2.78 held", "Cu -3.77 -3.76 4.63", "Cu -2.53 -2.51 6.51", "Cu -3.78 1.26 1.00 held", "Cu -5.04 -2.52 2.78 held", "Cu -3.77 -1.26 4.66", "Cu -2.50 -0.01 6.44", "Cu -1.26 -1.26 1.00 held", "Cu 0.00 0.00 2.78 held", "Cu -8.79 -1.24 4.66", "Cu -7.52 0.01 6.48", "Cu -3.78 -3.78 1.00 held", "Cu -2.52 -2.52 2.78 held", "Cu -1.28 -1.27 4.65", "Cu -0.01 0.01 6.35", "Cu -8.81 -1.26 1.00 held", "Cu -7.55 0.00 2.78 held", "Cu -6.30 1.25 4.62", "Cu -7.59 -2.53 6.48", "O -7.55 -3.34 8.39", "P -6.26 -3.85 9.07", "O -5.04 -3.82 8.11", "O -6.46 -5.33 9.59", "C -5.96 -2.82 10.51", "C -4.81 -3.27 11.42", "C -4.56 -2.25 12.53", "C -3.48 -2.67 13.53", "C -3.14 -1.57 14.54", "C -2.04 -1.96 15.53", "C -1.70 -0.85 16.53", "C -0.60 -1.22 17.51", "C -0.27 -0.10 18.50", "C 0.83 -0.49 19.50", "C 1.19 0.65 20.46", "N 2.21 0.21 21.42", "H -5.88 -6.07 9.15", "H -5.78 -1.81 10.12", "H -6.92 -2.78 11.07", "H -3.90 -3.41 10.83", "H -5.05 -4.25 11.87", "H -5.50 -2.05 13.08", "H -4.27 -1.28 12.06", "H -3.80 -3.58 14.07", "H -2.56 -2.96 12.99", "H -4.06 -1.29 15.09", "H -2.83 -0.66 13.99", "H -1.13 -2.25 14.98", "H -2.36 -2.86 16.09", "H -1.40 0.06 15.97", "H -2.62 -0.56 17.09", "H 0.32 -1.50 16.95", "H -0.90 -2.13 18.07", "H 0.05 0.80 17.94", "H -1.18 0.19 19.05", "H 1.73 -0.80 18.95", "H 0.51 -1.37 20.10", "H 0.30 0.95 21.04", "H 1.49 1.53 19.86", "H 2.38 0.93 22.13", "H 3.10 0.04 20.95", "O -10.03 0.39 8.53", "P -8.78 -0.15 9.26", "O -7.50 -0.11 8.44", "O -9.06 -1.64 9.75", "C -8.56 0.85 10.74", "C -7.36 0.45 11.61", "C -7.07 1.51 12.68", "C -5.91 1.13 13.60", "C -5.59 2.23 14.62", "C -4.47 1.86 15.59", "C -4.15 2.96 16.60", "C -3.04 2.59 17.58", "C -2.71 3.69 18.58", "C -1.61 3.31 19.57", "C -1.26 4.44 20.53", "N -0.21 4.01 21.47", "H -8.53 -2.34 9.23", "H -8.43 1.88 10.36", "H -9.50 0.83 11.32", "H -6.47 0.33 10.96", "H -7.55 -0.53 12.08", "H -7.98 1.68 13.28", "H -6.85 2.47 12.17", "H -6.16 0.19 14.14", "H -5.01 0.91 13.00", "H -6.51 2.47 15.20", "H -5.32 3.16 14.09", "H -3.56 1.60 15.02", "H -4.75 0.93 16.13", "H -3.87 3.88 16.06", "H -5.07 3.21 17.17", "H -2.12 2.32 17.01", "H -3.32 1.67 18.12", "H -2.41 4.61 18.03", "H -3.63 3.97 19.13", "H -0.70 3.02 19.01", "H -1.91 2.43 20.16", "H -2.14 4.72 21.12", "H -0.98 5.34 19.94", "H -0.05 4.72 22.19", "H 0.68 3.88 20.99"]}, "run_times": ["rev-vdW-DF2 relaxation of a molecule in VASP, with the learned potential PET-MAD-S choosing the steps, 4 runs (42 atoms): 250 to 518 s each on 32 vCPUs (AMD EPYC, Intel Xeon).", "single points of a molecule in VASP, in rev-vdW-DF2, optB88-vdW, BEEF-vdW (42 atoms): 497 s on 32 vCPUs (AMD EPYC).", "single points of a molecule in VASP, in r²SCAN+rVV10 (42 atoms): 528 s on 32 vCPUs (Intel Xeon).", "rev-vdW-DF2 relaxation of a molecule in VASP, with the learned potential PET-MAD-S choosing the steps (2 atoms): 160 s on 8 vCPUs (AMD EPYC).", "single points of a molecule in VASP, in rev-vdW-DF2, optB88-vdW, BEEF-vdW (2 atoms): 206 s on 8 vCPUs (AMD EPYC).", "single points of a molecule in VASP, in r²SCAN+rVV10 (2 atoms): 183 s on 8 vCPUs (AMD EPYC).", "search over packings with the learned potential PET-MAD-S and D3, 12 runs (48 to 110 atoms): 271 to 911 s each on 32 vCPUs (AMD EPYC, Intel Xeon).", "rev-vdW-DF2 relaxation in VASP, with the learned potential PET-MAD-S choosing the steps, 13 runs (57 to 110 atoms): 999 to 5,105 s each on 32 vCPUs (AMD EPYC, Intel Xeon).", "rev-vdW-DF2 relaxation in VASP, with the learned potential PET-MAD-S choosing the steps, 8 runs (16 to 28 atoms): 561 to 1,261 s each on 16 vCPUs (AMD EPYC, Intel Xeon).", "single points in VASP, in rev-vdW-DF2, optB88-vdW, BEEF-vdW, 5 runs (57 to 110 atoms): 1,553 to 3,055 s each on 32 vCPUs (AMD EPYC, Intel Xeon).", "single points in VASP, in rev-vdW-DF2, optB88-vdW, BEEF-vdW, 5 runs (16 to 28 atoms): 1,413 to 3,176 s each on 16 vCPUs (AMD EPYC, Intel Xeon).", "single points in VASP, in r²SCAN+rVV10, 6 runs (16 to 110 atoms): 675 to 3,378 s each on 32 vCPUs (AMD EPYC, Intel Xeon).", "single points in VASP, in rev-vdW-DF2, with spin, 3 runs (57 to 110 atoms): 772 to 1,259 s each on 32 vCPUs (AMD EPYC, Intel Xeon).", "search over packings with the learned potential PET-MAD-S and D3, 6 runs (28 to 57 atoms): 141 to 248 s each on 16 vCPUs (AMD EPYC, Intel Xeon)."]}